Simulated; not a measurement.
{"series": "Selective deposition: GaCl₃ [gallium trichloride] on a layer of SiMe₃(NMe₂) [(dimethylamino)trimethylsilane] on each surface", "what_changes": "the surface", "about": "These values are gathered from the members' own records, and the series may have further members that aren't given here. A pair of members is compared in the methods that have both. The methods disagree on it if two put it in opposite orders, each by more than any stated margin, and it's otherwise too close to tell if one is within that margin. Signs are counted likewise. A percentage is null where the mean size is within the margin. Agreement between methods doesn't show that they're right.", "quantities": [{"quantity": "the whole precursor's adsorption energy on the full layer, in eV", "methods_and_checks": ["Plane-wave PAW DFT on slabs in the DFT code. Learned potentials proposed the structures, r²SCAN+rVV10 converged them, and any other method is a single point on those. Energies have no zero-point terms. Each member has the fastest of its searched reactions, by transition-state theory at 250 °C and 10 Pa, so the sort can change along the series. A product can fall back until its by-product leaves, or until a further step uses it up, which is assumed to take a second. An H atom that splits off an arriving molecule on a metal is assumed not to return. The layer is one packing in a small periodic cell, on an ideal slab, and a missing molecule repeats in every cell. A real layer has a range of gaps, and boundaries and dirt, and can spread aside to make room. A co-reactant can also change it, as by hydrolysing a silane's remaining ligands. So these numbers don't say whether a real film grows. No barrier in a layer has been checked against a measurement. Forty cases on layers were searched again, from another seed and with twice the effort. In r²SCAN+rVV10, 76 bound states moved by 0.06 eV on average (5% of the binding), and three were lower by 0.2 to 0.9 eV. 126 reactions' tops moved by 0.15 eV (13% of their mean distance from the gas's level): 12 were lower by 0.2 to 1.3 eV, and 14 higher by 0.2 to 1.0. So the fastest rate at 250 °C moved over a hundredfold on 17 of 75 faces. Both searches share their potentials and their rules for sites, and can miss the same path. These are calculated steps on ideal slabs, and no forecast of whether or where a film grows, even where the methods agree. A rule that we built on such steps called 22 of 50 published cases of selective deposition rightly (44%), where always saying “no selectivity” gets 25."], "members": [{"member": "amorphous Al₂O₃ with 7.2 OH per nm²", "r²SCAN+rVV10": -1.33, "rev-vdW-DF2": -1.05, "optB88-vdW": -1.27, "HSE06-D3(BJ)": -1.37, "ωB97M-V": -1.45}, {"member": "amorphous SiO₂ with 4.1 OH per nm²", "r²SCAN+rVV10": -0.68, "rev-vdW-DF2": -0.54, "optB88-vdW": -0.73, "HSE06-D3(BJ)": -0.76, "ωB97M-V": -0.68}, {"member": "bare Mo(110)", "r²SCAN+rVV10": -2.13, "rev-vdW-DF2": -1.86, "optB88-vdW": -2.07}]}, {"quantity": "the energy of the fastest reaction's top on the full layer, from the reactants, in eV", "methods_and_checks": ["Plane-wave PAW DFT on slabs in the DFT code. Learned potentials proposed the structures, r²SCAN+rVV10 converged them, and any other method is a single point on those. Energies have no zero-point terms. Each member has the fastest of its searched reactions, by transition-state theory at 250 °C and 10 Pa, so the sort can change along the series. A product can fall back until its by-product leaves, or until a further step uses it up, which is assumed to take a second. An H atom that splits off an arriving molecule on a metal is assumed not to return. The layer is one packing in a small periodic cell, on an ideal slab, and a missing molecule repeats in every cell. A real layer has a range of gaps, and boundaries and dirt, and can spread aside to make room. A co-reactant can also change it, as by hydrolysing a silane's remaining ligands. So these numbers don't say whether a real film grows. No barrier in a layer has been checked against a measurement. Forty cases on layers were searched again, from another seed and with twice the effort. In r²SCAN+rVV10, 76 bound states moved by 0.06 eV on average (5% of the binding), and three were lower by 0.2 to 0.9 eV. 126 reactions' tops moved by 0.15 eV (13% of their mean distance from the gas's level): 12 were lower by 0.2 to 1.3 eV, and 14 higher by 0.2 to 1.0. So the fastest rate at 250 °C moved over a hundredfold on 17 of 75 faces. Both searches share their potentials and their rules for sites, and can miss the same path. These are calculated steps on ideal slabs, and no forecast of whether or where a film grows, even where the methods agree. A rule that we built on such steps called 22 of 50 published cases of selective deposition rightly (44%), where always saying “no selectivity” gets 25."], "members": [{"member": "amorphous Al₂O₃ with 7.2 OH per nm²", "note": "O–H* + GaCl₃ → O–GaCl₂* + HCl.", "r²SCAN+rVV10": -0.13, "rev-vdW-DF2": 0.14, "optB88-vdW": -0.07, "HSE06-D3(BJ)": -0.14, "ωB97M-V": -0.15}, {"member": "amorphous SiO₂ with 4.1 OH per nm²", "note": "O–H* + GaCl₃ → O–GaCl₂* + HCl. Somewhere on its path other bonds changed too, or an inhibitor was pushed up.", "r²SCAN+rVV10": 0.11, "rev-vdW-DF2": 0.44, "optB88-vdW": 0.17, "HSE06-D3(BJ)": 0.27, "ωB97M-V": 0.07}, {"member": "bare Mo(110)", "note": "[C₅H₁₄NSi]* + GaCl₃ → Cl* + [C₅H₁₄NSi]GaCl₂*, where the inhibitor's group is in square brackets, and the product has changes beyond this equation (1 more Cl parted from the Ga). It's taken to have no barrier, which DFT didn't test. Somewhere on its path other bonds changed too, or an inhibitor was pushed up."}]}, {"quantity": "the whole precursor's adsorption energy on the layer with one molecule missing, in eV", "methods_and_checks": ["Plane-wave PAW DFT on slabs in the DFT code. Learned potentials proposed the structures, r²SCAN+rVV10 converged them, and any other method is a single point on those. Energies have no zero-point terms. Each member has the fastest of its searched reactions, by transition-state theory at 250 °C and 10 Pa, so the sort can change along the series. A product can fall back until its by-product leaves, or until a further step uses it up, which is assumed to take a second. An H atom that splits off an arriving molecule on a metal is assumed not to return. The layer is one packing in a small periodic cell, on an ideal slab, and a missing molecule repeats in every cell. A real layer has a range of gaps, and boundaries and dirt, and can spread aside to make room. A co-reactant can also change it, as by hydrolysing a silane's remaining ligands. So these numbers don't say whether a real film grows. No barrier in a layer has been checked against a measurement. Forty cases on layers were searched again, from another seed and with twice the effort. In r²SCAN+rVV10, 76 bound states moved by 0.06 eV on average (5% of the binding), and three were lower by 0.2 to 0.9 eV. 126 reactions' tops moved by 0.15 eV (13% of their mean distance from the gas's level): 12 were lower by 0.2 to 1.3 eV, and 14 higher by 0.2 to 1.0. So the fastest rate at 250 °C moved over a hundredfold on 17 of 75 faces. Both searches share their potentials and their rules for sites, and can miss the same path. These are calculated steps on ideal slabs, and no forecast of whether or where a film grows, even where the methods agree. A rule that we built on such steps called 22 of 50 published cases of selective deposition rightly (44%), where always saying “no selectivity” gets 25."], "members": [{"member": "amorphous Al₂O₃ with 7.2 OH per nm²", "r²SCAN+rVV10": -2.19, "rev-vdW-DF2": -1.92, "optB88-vdW": -2.17, "HSE06-D3(BJ)": -2.27, "ωB97M-V": -2.22}, {"member": "amorphous SiO₂ with 4.1 OH per nm²", "r²SCAN+rVV10": -1.09, "rev-vdW-DF2": -0.86, "optB88-vdW": -1.05, "HSE06-D3(BJ)": -1.11, "ωB97M-V": -1.1}, {"member": "bare Mo(110)", "note": "No sound bound state of the whole precursor was found, but a pose reacted as DFT relaxed it."}]}, {"quantity": "the energy of the fastest reaction's top on the layer with one molecule missing, from the reactants, in eV", "methods_and_checks": ["Plane-wave PAW DFT on slabs in the DFT code. Learned potentials proposed the structures, r²SCAN+rVV10 converged them, and any other method is a single point on those. Energies have no zero-point terms. Each member has the fastest of its searched reactions, by transition-state theory at 250 °C and 10 Pa, so the sort can change along the series. A product can fall back until its by-product leaves, or until a further step uses it up, which is assumed to take a second. An H atom that splits off an arriving molecule on a metal is assumed not to return. The layer is one packing in a small periodic cell, on an ideal slab, and a missing molecule repeats in every cell. A real layer has a range of gaps, and boundaries and dirt, and can spread aside to make room. A co-reactant can also change it, as by hydrolysing a silane's remaining ligands. So these numbers don't say whether a real film grows. No barrier in a layer has been checked against a measurement. Forty cases on layers were searched again, from another seed and with twice the effort. In r²SCAN+rVV10, 76 bound states moved by 0.06 eV on average (5% of the binding), and three were lower by 0.2 to 0.9 eV. 126 reactions' tops moved by 0.15 eV (13% of their mean distance from the gas's level): 12 were lower by 0.2 to 1.3 eV, and 14 higher by 0.2 to 1.0. So the fastest rate at 250 °C moved over a hundredfold on 17 of 75 faces. Both searches share their potentials and their rules for sites, and can miss the same path. These are calculated steps on ideal slabs, and no forecast of whether or where a film grows, even where the methods agree. A rule that we built on such steps called 22 of 50 published cases of selective deposition rightly (44%), where always saying “no selectivity” gets 25."], "members": [{"member": "amorphous Al₂O₃ with 7.2 OH per nm²", "note": "O–H* + GaCl₃ → O–GaCl₂* + HCl. Its top is a constrained structure, and no saddle. The path was still rising at its top, so the true one may be higher, unless that rise was only the springs' strain. Somewhere on its path other bonds changed too, or an inhibitor was pushed up.", "r²SCAN+rVV10": -1.0, "rev-vdW-DF2": -0.73, "optB88-vdW": -0.97, "HSE06-D3(BJ)": -0.96, "ωB97M-V": -0.9}, {"member": "amorphous SiO₂ with 4.1 OH per nm²", "note": "O–H* + GaCl₃ → O–GaCl₂* + HCl.", "r²SCAN+rVV10": -0.28, "rev-vdW-DF2": -0.01, "optB88-vdW": -0.22, "HSE06-D3(BJ)": -0.17, "ωB97M-V": -0.18}, {"member": "bare Mo(110)", "note": "GaCl₃ → GaCl₂* + Cl*, where the product has changes beyond this equation (1 more Cl parted from the Ga). It's taken to have no barrier, which DFT didn't test. Somewhere on its path other bonds changed too, or an inhibitor was pushed up."}]}]}